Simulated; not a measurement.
{"formula": "La3PdIn5", "space_group": "P-62m", "property": "Bader charges", "method": {"name": "r²SCAN, with Bader's analysis of the density", "program": "our DFT code", "known_error": "In our tests on over 100 crystals, our DFT code's and VASP's mean charges of an element differed by 0.01 e in the median, and by about 0.3 e at most, in perchlorates, where our DFT code's match a calculation with all the electrons."}, "notes": ["Sites are numbered by element in the order of the structure's list, and are given only where an element's atoms differ by 0.05 e or more.", "A Bader charge is not an oxidation state: in a salt it's usually smaller, and in an alloy it also counts how the atoms share the space.", "Our own script averages the atoms' charges, and gives any maximum of the density on a bond between two like atoms of a non-metal or metalloid to those atoms.", "Electrons between the atoms, as in an electride, count as an atom's unless the density has a maximum there."], "structure": {"cell": {"a": 7.71, "c": 4.722}, "sites": [["La", "3f", 0.3974, 0, 0], ["Pd", "1a", 0, 0, 0], ["In", "2d", "1/3", "2/3", 0.5], ["In", "3g", 0.765, 0, 0.5]], "relaxed_in": "r²SCAN", "starting_structure": "a guess, made by putting other elements into another crystal's structure, and relaxing or resizing it with learned potentials"}, "values": {"mean_charges_e": {"La": 1.37, "Pd": -1.1, "In": -0.6}, "charges_of_unlike_sites_e": {"In1": -1.06, "In2": -0.3}, "mean_basin_volumes_Å3": {"La": 24.9, "Pd": 24.7, "In": 28.8}}, "ground_state": {"method": "r²SCAN", "program": "our DFT code", "energy_above_hull_meV_per_atom": 0, "magnetic_order": "none"}, "run_times": {"this_property": ["Our DFT code, r²SCAN single point with Bader charges (9 atoms, 539 k-points): 44 s on 4 vCPUs (AMD EPYC)."]}}